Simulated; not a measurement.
{"material": "R-3m SrCN₂(01-12) on Pnma YScO₃(100)", "family": "junctions of semiconductors and insulators", "design": {"substrate": "YScO3", "film": "SrCN2", "fit": 1}, "method": "One abrupt interface between two stoichiometric slabs in vacuum, at 0 K, with the film strained to the substrate. Each crystal was relaxed beforehand in r²SCAN+rVV10 in VASP. The learned potential PET-MAD ranked its faces and endings, and with D3 chose the arrangement, and but for a ferromagnet set the film's thinning and inner displacements and each slab's far face, which DFT holds as they are. r²SCAN+rVV10 in our DFT code (PAW, 480 eV, dipole correction) relaxed up to 6 Å on each side of the interface, and the same atoms of each slab alone, for up to three pairs of endings. The values are those of the pair with the highest work of separation less what its two cuts cost in the potential. Band edges are those of the unstrained bulk crystals in HSE06, plus any spin–orbit shift from r²SCAN in VASP, lined up by the atoms' potentials in each slab's middle, and followed to the interface along any field there.", "check_against_measurements": {"summary": "The valence offsets were compared with published measurements on 103 pairs, whatever face was measured, and the conduction offsets on 40, many of them derived from measured gaps. They were 0.91 and 0.93 eV off (root mean square). Half of the valence offsets were within 0.38 eV, but 19 missed by over 1 eV, and the worst by 3.9 eV. Sorted afterwards, those with a face that is said to be made neutral by a partly filled plane, or with a warning of a field, did no better than predicting no change, and those with a gap of over 6 eV were about 1.2 eV off. The work and the dipole are unchecked. About a fifth of the library was added after this comparison: most of its magnets, ordered alloys and semimetals, every crystal of over 24 atoms, and those with Pr, Nd or a noble gas.", "properties": {"valence offset": {"bar": "missed, with a mean error in a change of 0.92 eV, against a bar of 0.35 and 1.76 for predicting no change", "least_change_taken_as_resolved": "0.95 eV"}, "conduction offset": {"bar": "missed, with a mean error in a change of 0.70 eV, against a bar of 0.35 and 1.42 for predicting no change", "least_change_taken_as_resolved": "0.95 eV"}}}, "known_limit": "Our DFT code often warns that a k-mesh, which is shifted off Γ, lacks the crystal's symmetry. For 107 bulk crystals with that warning, the HSE06 gaps were within 0.1 eV of VASP's. Its effect on the slabs is untested.", "warnings": ["Nothing tests whether the two crystals would react, or whether this interface could be grown. Other faces, endings or oxygen contents can give very different values."], "substrate": {"formula": "YScO3", "space_group": "Pnma", "lattice_lengths_A": [5.715, 7.888, 5.417], "face": "(100)", "cells_in_the_ending": 1, "outer_planes_before_relaxing": "O₂, YO at 0.8 Å, Sc₂ at 1.1 Å, YO at 1.4 Å", "hse06_gap_eV": 6.3, "spin_orbit_coupling_included": true, "bare_ionisation_energy_eV": 7.09, "bare_electron_affinity_eV": 0.79}, "film": {"formula": "SrCN2", "space_group": "R-3m", "lattice_lengths_A": [3.952, 3.952, 15.122], "face": "(01-12)", "cells_in_the_ending": 1, "outer_planes_before_relaxing": "N, SrC at 0.5 Å, N at 1.0 Å", "hse06_gap_eV": 4.41, "spin_orbit_coupling_included": true, "bare_ionisation_energy_eV": 5.21, "bare_electron_affinity_eV": 0.81}, "fit": "2 cells of SrCN₂(01-12) on 1 of YScO₃(100), with [01-1-1] along [001], in 42.7 Å² and 118 atoms; the film is strained by −0.2% and −2.1% in the plane and +2.6% along its normal", "values": {"valence_offset_eV": 1.4, "conduction_offset_eV": -0.5, "work_of_separation_J_per_m2": 1.26, "shortest_distance_across_A": 2.37, "interface_dipole_eV": -0.48, "alignment": "straddling (type I), with the lower conduction edge in SrCN₂ and the higher valence edge in SrCN₂"}, "standard_errors": {}, "definitions": {"valence_offset_eV": "The film's valence edge less the substrate's.", "conduction_offset_eV": "The film's conduction edge less the substrate's.", "work_of_separation_J_per_m2": "The energy to part the interface into two relaxed slabs, with the film still strained.", "shortest_distance_across_A": "The shortest distance between an atom of the substrate and one of the film.", "interface_dipole_eV": "How far joining raises the film's levels against the substrate's, from where a common vacuum level puts them."}, "search": ["the learned potential PET-MAD, with D3's dispersion, relaxed 32 placings, and has a work of separation of 1.34 J/m² for this one", "YScO₃ ends, before relaxing and in one cell of its face, in O₂, YO at 0.8 Å, Sc₂ at 1.1 Å, YO at 1.4 Å", "SrCN₂ ends, before relaxing and in one cell of its face, in N, SrC at 0.5 Å, N at 1.0 Å"], "other_endings": [], "bonding": "shortest distance across 2.37 Å (N–Y, the film's atom first); contacts within 1.17 times their covalent radii and 0.7 Å of both atoms' shortest: N–Y 2.3 per nm² at 2.37 Å, Sr–O 4.7 per nm² at 2.44 Å", "structure": {"cell_A": [[5.417, 0.0, 0.0], [0.0, 7.888, 0.0], [0.0, 0.0, 51.2]], "symbols": "O O Y O Sc Sc O Y O O O O Y O Sc Sc O Y O O O O Y O Sc Sc O Y O O O O Y O Sc Sc O Y O O O O Y O Sc Sc O Y O O O O Y O Sc Sc O Y O O O O Y O Sc Sc O Y O O N Sr C N N Sr C N N Sr C N N Sr C N N Sr C N N Sr C N N Sr C N N Sr C N N Sr C N N Sr C N N Sr C N N Sr C N", "substrate_atoms": 70, "positions_from_the_learned_potential_A": [[3.43, 3.81, 6.84], [3.43, 0.14, 6.84], [2.8, 5.92, 7.52], [0.57, 1.97, 7.29], [5.25, 0.12, 7.7], [5.25, 3.83, 7.7], [4.91, 5.92, 7.85], [2.65, 1.98, 7.85], [1.57, 4.49, 8.8], [1.57, 7.35, 8.8], [4.4, 3.44, 9.45], [4.4, 0.51, 9.45], [0.15, 5.92, 10.11], [1.99, 1.97, 10.12], [2.67, 0.02, 10.48], [2.67, 3.92, 10.48], [3.39, 5.92, 10.73], [5.3, 1.97, 10.87], [1.04, 4.48, 11.63], [1.05, 7.35, 11.63], [3.73, 3.41, 12.24], [3.73, 0.53, 12.24], [2.61, 5.92, 12.98], [0.7, 1.97, 13.02], [0.0, 0.0, 13.34], [0.0, 3.94, 13.34], [4.71, 5.92, 13.67], [2.81, 1.97, 13.71], [1.68, 4.48, 14.44], [1.68, 7.36, 14.44], [4.39, 3.41, 15.1], [4.39, 0.53, 15.1], [0.1, 5.92, 15.83], [2.01, 1.97, 15.87], [2.71, 0.0, 16.2], [2.71, 3.94, 16.2], [3.41, 5.92, 16.52], [5.31, 1.97, 16.56], [1.03, 4.48, 17.3], [1.03, 7.36, 17.3], [3.73, 3.41, 17.95], [3.73, 0.53, 17.95], [2.61, 5.92, 18.69], [0.7, 1.97, 18.73], [0.0, 0.0, 19.06], [0.0, 3.94, 19.06], [4.71, 5.92, 19.38], [2.81, 1.97, 19.42], [1.68, 4.48, 20.16], [1.68, 7.36, 20.16], [4.38, 3.41, 20.78], [4.38, 0.53, 20.79], [0.09, 5.92, 21.53], [2.03, 1.97, 21.63], [2.73, 7.87, 21.91], [2.73, 3.96, 21.91], [3.4, 5.92, 22.28], [5.3, 1.98, 22.27], [0.99, 4.42, 22.94], [1.0, 7.4, 22.94], [3.8, 3.41, 23.63], [3.8, 0.53, 23.64], [2.75, 5.92, 24.56], [0.56, 1.97, 24.48], [0.12, 7.8, 24.67], [0.12, 4.03, 24.67], [4.85, 5.92, 24.99], [2.69, 1.97, 24.96], [1.89, 4.15, 25.63], [1.89, 7.69, 25.64], [4.72, 4.04, 44.36], [0.82, 2.07, 43.88], [3.59, 0.1, 43.9], [2.45, 0.1, 43.43], [0.57, 2.07, 41.33], [2.2, 0.1, 40.8], [4.9, 2.07, 40.76], [3.82, 2.07, 40.19], [1.84, 4.1, 38.21], [3.49, 2.03, 37.59], [0.78, 0.05, 37.59], [5.14, 7.84, 36.98], [3.22, 2.12, 35.01], [4.87, 0.05, 34.39], [2.16, 2.03, 34.39], [1.1, 1.92, 33.77], [4.54, 3.96, 31.79], [0.71, 1.98, 31.18], [3.45, 0.03, 31.23], [2.37, 0.07, 30.66], [0.41, 1.98, 28.42], [2.17, 7.84, 28.06], [4.82, 1.98, 27.74], [3.78, 1.98, 27.05], [4.72, 0.1, 44.36], [0.82, 6.01, 43.88], [3.59, 4.04, 43.9], [2.45, 4.04, 43.43], [0.57, 6.01, 41.33], [2.2, 4.04, 40.8], [4.9, 6.02, 40.76], [3.82, 6.01, 40.19], [1.84, 0.15, 38.21], [3.49, 5.97, 37.59], [0.78, 4.0, 37.59], [5.14, 3.9, 36.98], [3.22, 6.07, 35.01], [4.87, 4.0, 34.39], [2.16, 5.97, 34.39], [1.1, 5.87, 33.77], [4.54, 7.89, 31.79], [0.78, 5.92, 31.21], [3.45, 3.93, 31.23], [2.37, 3.89, 30.66], [0.59, 5.92, 28.62], [2.18, 4.01, 28.06], [4.86, 5.92, 28.17], [3.72, 5.93, 27.76]], "relaxed_positions_A": [[3.43, 3.81, 6.84], [3.43, 0.14, 6.84], [2.8, 5.92, 7.52], [0.57, 1.97, 7.29], [5.25, 0.12, 7.7], [5.25, 3.83, 7.7], [4.91, 5.92, 7.85], [2.65, 1.98, 7.85], [1.57, 4.49, 8.8], [1.57, 7.35, 8.8], [4.4, 3.44, 9.45], [4.4, 0.51, 9.45], [0.15, 5.92, 10.11], [1.99, 1.97, 10.12], [2.67, 0.02, 10.48], [2.67, 3.92, 10.48], [3.39, 5.92, 10.73], [5.3, 1.97, 10.87], [1.04, 4.48, 11.63], [1.05, 7.35, 11.63], [3.73, 3.41, 12.24], [3.73, 0.53, 12.24], [2.61, 5.92, 12.98], [0.7, 1.97, 13.02], [0.0, 0.0, 13.34], [0.0, 3.94, 13.34], [4.71, 5.92, 13.67], [2.81, 1.97, 13.71], [1.68, 4.48, 14.44], [1.68, 7.36, 14.44], [4.39, 3.41, 15.1], [4.39, 0.53, 15.1], [0.1, 5.92, 15.83], [2.01, 1.97, 15.87], [2.71, 0.0, 16.2], [2.71, 3.94, 16.2], [3.41, 5.92, 16.52], [5.31, 1.97, 16.56], [1.03, 4.48, 17.3], [1.03, 7.36, 17.3], [3.73, 3.41, 17.95], [3.73, 0.53, 17.95], [2.61, 5.92, 18.69], [0.7, 1.97, 18.73], [0.0, 0.0, 19.06], [0.0, 3.94, 19.06], [4.71, 5.92, 19.38], [2.81, 1.97, 19.42], [1.68, 4.48, 20.16], [1.68, 7.36, 20.16], [4.38, 3.41, 20.79], [4.38, 0.53, 20.79], [0.1, 5.92, 21.53], [2.03, 1.97, 21.64], [2.73, 7.87, 21.91], [2.73, 3.96, 21.91], [3.4, 5.92, 22.26], [5.29, 1.97, 22.28], [1.01, 4.45, 22.96], [1.02, 7.38, 22.97], [3.8, 3.42, 23.63], [3.8, 0.53, 23.63], [2.71, 5.92, 24.51], [0.54, 1.97, 24.49], [0.1, 7.8, 24.69], [0.1, 4.04, 24.69], [4.81, 5.92, 24.99], [2.68, 1.97, 24.95], [1.88, 4.14, 25.64], [1.88, 7.69, 25.64], [4.76, 4.04, 44.34], [0.86, 2.07, 43.86], [3.63, 0.1, 43.89], [2.49, 0.1, 43.41], [0.61, 2.07, 41.31], [2.24, 0.1, 40.78], [4.94, 2.07, 40.74], [3.86, 2.07, 40.17], [1.88, 4.1, 38.19], [3.52, 2.03, 37.57], [0.82, 0.05, 37.57], [5.18, 7.84, 36.96], [3.26, 2.12, 34.99], [4.91, 0.05, 34.37], [2.2, 2.03, 34.37], [1.14, 1.92, 33.76], [4.57, 3.98, 31.79], [0.71, 1.98, 31.17], [3.48, 0.04, 31.23], [2.39, 0.09, 30.66], [0.41, 1.98, 28.44], [2.18, 7.85, 28.06], [4.83, 1.98, 27.74], [3.8, 1.97, 27.04], [4.76, 0.09, 44.34], [0.86, 6.01, 43.86], [3.63, 4.04, 43.89], [2.49, 4.04, 43.41], [0.61, 6.01, 41.31], [2.24, 4.04, 40.78], [4.94, 6.02, 40.74], [3.86, 6.01, 40.17], [1.88, 0.15, 38.19], [3.52, 5.97, 37.57], [0.82, 4.0, 37.57], [5.18, 3.9, 36.96], [3.26, 6.07, 34.99], [4.91, 4.0, 34.37], [2.2, 5.97, 34.37], [1.14, 5.87, 33.76], [4.57, 7.87, 31.79], [0.82, 5.92, 31.21], [3.48, 3.92, 31.23], [2.39, 3.86, 30.66], [0.64, 5.92, 28.66], [2.19, 3.99, 28.06], [4.89, 5.92, 28.25], [3.73, 5.92, 27.86]], "largest_force_eV_per_A": 0.067}, "run_times": ["structure search with the learned potential PET-MAD and D3 (118 atoms): 280 s on 16 vCPUs (AMD EPYC).", "r²SCAN+rVV10 potentials and edges of a bulk crystal in our DFT code, 2 runs (4 to 20 atoms): 8 to 13 s each on 16 vCPUs (AMD EPYC).", "HSE06 band edges of a bulk crystal in our DFT code (20 atoms): 14 s on 60 vCPUs (AMD EPYC).", "HSE06 band edges of a bulk crystal in our DFT code (4 atoms): 6 s on 16 vCPUs (AMD EPYC).", "r²SCAN+rVV10 relaxation of a slab in our DFT code, 3 runs (48 to 118 atoms): 46 to 596 s each on 16 vCPUs (AMD EPYC, Intel Xeon).", "r²SCAN+rVV10 single point of a slab in our DFT code, 3 runs (48 to 118 atoms): 17 to 109 s each on 16 vCPUs (AMD EPYC)."]}